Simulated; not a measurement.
{"formula": "Ca3Ac2Sb3O14", "space_group": "C2/m", "property": "band gap", "method": {"name": "HSE06, without phonons or spin–orbit coupling", "program": "dft", "known_error": "In our tests HSE06 and r²SCAN disagreed on which magnets are half-metals, as on Co₂MnSi and Co₂FeSi, and we have no test of one spin's gap against measurement."}, "notes": ["HSE06 exaggerates a metal's splitting of the spins, and can make a half-metal of one that really has no such gap, or no moments.", "The calculation keeps the crystal's symmetry, so it could miss a gap that needs orbitals or charges to order, or atoms to pair.", "The remaining notes are on the crystal's structure and ground state.", "Without a U, r²SCAN can turn an insulating oxide or halide with moments into a metal.", "r²SCAN can give a metal moments that are too large, or that the real one lacks, and can choose the wrong order."], "caution": "The crystal's structure or ground state is in some doubt; see the notes after the results.", "values": {"band_gap_eV": 0.0, "gap_of_one_spin_eV": 4.14, "sizes_of_the_largest_moments_within_atomic_spheres_μB": {"O": 0.33}}, "structure": {"cell": {"a": 13.115, "b": 7.647, "c": 7.579, "beta": 125.37}, "sites": [["Ca", "2a", 0, 0, 0], ["Ca", "2b", 0, 0.5, 0], ["Ca", "2c", 0, 0, 0.5], ["Ac", "4f", 0.25, 0.25, 0.5], ["Sb", "2d", 0, 0.5, 0.5], ["Sb", "4e", 0.25, 0.25, 0], ["O", "4i", 0.1164, 0, 0.3718], ["O", "4i", 0.195, 0, 0.9033], ["O", "4i", 0.4125, 0, 0.6388], ["O", "8j", 0.1163, 0.3025, 0.6833], ["O", "8j", 0.1333, 0.2607, 0.0794]], "relaxed_in": "r²SCAN", "starting_structure": "a guess, made by putting other elements into another crystal's structure, and relaxing or resizing it with learned potentials"}, "ground_state": {"method": "r²SCAN", "program": "dft", "energy_above_hull_meV_per_atom": 44, "band_gap_eV": 0.0, "band_gap_with_spin_orbit_eV": 0.0, "magnetic_order": "ferromagnetic", "kind_of_order_is_decided_in_this_method": false}, "notes_on_the_results": {"notes": ["It is a half-metal in HSE06: the majority spin has a gap of 4.14 eV, with the Fermi level about 0.3 eV above the gap's lower edge.", "In r²SCAN it is a half-metal too.", "The remaining notes are on the crystal's structure and ground state.", "The magnetic order is undecided, since the lowest states are too close to rank with confidence.", "The ground state's Fermi level lies about 0.3 eV below a gap of about 2.8 eV, with 1 hole between them for every 22 atoms. A functional without exact exchange, or a high symmetry, can spread out a carrier that the real crystal traps."]}, "run_times": {"this_property": ["HSE06 single point with band energies (22 atoms, 16 k-points, bands at 9 k-points, spin-polarised): 93 s on 32 vCPUs (Intel Xeon)."]}}